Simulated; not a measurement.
{"material": "Fm-3m SrTe(100) on F-43m ThNiSn(100)", "family": "junctions of semiconductors and insulators", "design": {"substrate": "ThNiSn", "film": "SrTe", "fit": 1}, "method": "One abrupt interface between two stoichiometric slabs in vacuum, at 0 K, with the film strained to the substrate. Indices are on the axes of each space group's standard setting. Each crystal was relaxed beforehand in r²SCAN+rVV10 in VASP. The learned potential PET-MAD ranked its faces and endings, and with D3 chose the arrangement, and but for magnetic metals and some other magnets set the film's thinning and inner displacements and each slab's far face, which DFT holds as they are. r²SCAN+rVV10 in our DFT code (PAW, 480 eV, dipole correction) relaxed up to 6 Å on each side of the interface, and the same atoms of each slab alone, for up to three pairs of endings. The values are those of the pair with the highest work of separation less the cost of its two cuts, which is the potential's less what the bare slabs gain in DFT. Band edges are those of the unstrained bulk crystals in HSE06, plus any spin–orbit shift from r²SCAN in VASP, lined up by the atoms' potentials in each slab's middle, and followed to the interface along any field there.", "check_against_measurements": {"summary": "The valence offsets were compared with published measurements on 103 pairs, whatever face was measured, and the conduction offsets on 40, many of them derived from measured gaps. They were 0.91 and 0.93 eV off (root mean square). Half of the valence offsets were within 0.38 eV, but 19 missed by over 1 eV, and the worst by 3.9 eV. Sorted afterwards, those with a face that is said to be made neutral by a partly filled plane, or with a warning of a field, did no better than predicting no change, and those with a gap of over 6 eV were about 1.2 eV off. The work and the dipole are unchecked. About a fifth of the library was added after this comparison: most of its magnets, ordered alloys and semimetals, every crystal of over 24 atoms, and those with Pr, Nd or a noble gas.", "properties": {"valence offset": {"bar": "missed, with a mean error in a change of 0.92 eV, against a bar of 0.35 and 1.76 for predicting no change", "least_change_taken_as_resolved": "0.95 eV"}, "conduction offset": {"bar": "missed, with a mean error in a change of 0.70 eV, against a bar of 0.35 and 1.42 for predicting no change", "least_change_taken_as_resolved": "0.95 eV"}}}, "known_limit": "Our DFT code often warns that a k-mesh, which is shifted off Γ, lacks the crystal's symmetry. For 107 bulk crystals with that warning, the HSE06 gaps were within 0.1 eV of VASP's. Its effect on the slabs is untested.", "warnings": ["Nothing tests how far the two crystals would react in time, or whether this interface could be grown. Other faces, endings or oxygen contents can give very different values."], "caution": "Some of these results are doubtful; see the notes after them.", "substrate": {"formula": "ThNiSn", "space_group": "F-43m", "lattice_lengths_A": [6.542, 6.542, 6.542], "face": "(100)", "cells_in_the_ending": 2, "outer_planes_before_relaxing": "Ni, Th₂Sn₂ at 1.6 Å", "on_the_relaxed_bare_face": "each element's outermost atom lies at a depth of 0.0 Å for Ni, 1.0 Å for Sn and 1.0 Å for Th", "hse06_gap_eV": 0.23, "r2scan_rvv10_gap_without_spin_orbit_coupling_eV": 0.43, "spin_orbit_coupling_included": true, "bare_ionisation_energy_eV": 3.98, "bare_electron_affinity_eV": 3.75}, "film": {"formula": "SrTe", "space_group": "Fm-3m", "lattice_lengths_A": [6.679, 6.679, 6.679], "face": "(100)", "cells_in_the_ending": 1, "outer_planes_before_relaxing": "SrTe, SrTe at 3.3 Å", "on_the_relaxed_bare_face": "each element's outermost atom lies at a depth of 0.0 Å for Te and 0.1 Å for Sr", "note": "The lattice lengths are the unstrained crystal's, and the bare levels the strained film's.", "hse06_gap_eV": 2.2, "r2scan_rvv10_gap_without_spin_orbit_coupling_eV": 2.1, "spin_orbit_coupling_included": true, "bare_ionisation_energy_eV": 4.56, "bare_electron_affinity_eV": 2.37}, "fit": "2 cells of SrTe(100) on 2 of ThNiSn(100), with [010] along [001], in 42.8 Å² and 66 atoms; the film is strained by −2.1% and −2.1% in the plane and +0.8% along its normal", "values": {"valence_offset_eV": -1.51, "conduction_offset_eV": 0.45, "work_of_separation_J_per_m2": 1.35, "shortest_distance_across_A": 2.88, "interface_dipole_eV": -0.93, "alignment": "straddling (type I), with the lower conduction edge in ThNiSn and the higher valence edge in ThNiSn"}, "standard_errors": {}, "definitions": {"valence_offset_eV": "The film's valence edge less the substrate's.", "conduction_offset_eV": "The film's conduction edge less the substrate's.", "work_of_separation_J_per_m2": "The energy to part the interface into two relaxed slabs, with the film still strained.", "shortest_distance_across_A": "The shortest distance between an atom of the substrate and one of the film.", "interface_dipole_eV": "How far joining raises the film's levels against the substrate's, from where a common vacuum level puts them."}, "search": ["the learned potential PET-MAD, with D3's dispersion, relaxed 32 placings, and has a work of separation of 1.32 J/m² for this one", "ThNiSn(100) is made neutral by a partly filled outer plane, and ends, before relaxing and in 2 cells of its face, in Ni, Th₂Sn₂ at 1.6 Å", "SrTe ends, before relaxing and in one cell of its face, in SrTe, SrTe at 3.3 Å"], "other_endings": [], "bonding": "shortest distance across 2.88 Å (Te–Ni, the film's atom first); contacts within 1.17 times their covalent radii and 0.7 Å of both atoms' shortest: Te–Ni 4.7 per nm² at 2.88–2.90 Å, Sr–Ni 4.7 per nm² at 3.16 Å, Te–Th 4.7 per nm² at 3.28–3.29 Å, Sr–Sn 4.7 per nm² at 3.34 Å", "structure": {"cell_A": [[4.626, 4.626, 0.0], [-4.626, 4.626, 0.0], [0.0, 0.0, 56.0]], "symbols": "Ni Th Sn Th Sn Ni Ni Th Sn Th Sn Ni Ni Th Sn Th Sn Ni Ni Th Sn Th Sn Ni Ni Th Sn Th Sn Ni Ni Th Sn Th Sn Ni Ni Th Sn Th Sn Ni Sr Te Sr Te Sr Te Sr Te Sr Te Sr Te Sr Te Sr Te Sr Te Sr Te Sr Te Sr Te", "substrate_atoms": 42, "positions_from_the_learned_potential_A": [[-2.31, 4.62, 7.61], [4.59, 4.63, 8.75], [2.31, 6.94, 8.67], [0.04, 4.63, 8.75], [2.31, 2.32, 8.67], [0.0, 6.94, 10.34], [0.0, 2.32, 10.34], [-2.31, 6.94, 11.97], [0.01, 4.62, 11.99], [2.31, 6.94, 11.97], [4.62, 4.63, 11.99], [-2.31, 4.63, 13.6], [2.31, 4.63, 13.6], [0.0, 0.0, 15.24], [2.31, 6.94, 15.24], [0.0, 4.63, 15.24], [2.31, 2.31, 15.24], [0.0, 6.94, 16.87], [0.0, 2.31, 16.87], [2.31, 2.31, 18.51], [0.0, 4.63, 18.51], [-2.31, 2.31, 18.51], [0.0, 0.0, 18.51], [-2.31, 4.63, 20.14], [2.31, 4.63, 20.14], [-4.63, 4.63, 21.78], [-2.31, 2.31, 21.78], [0.0, 4.63, 21.78], [2.31, 2.31, 21.78], [-0.0, 6.94, 23.41], [-0.0, 2.31, 23.41], [2.3, 2.3, 25.04], [-0.01, 4.63, 25.05], [2.32, 6.93, 25.04], [-0.0, 9.23, 25.05], [-2.32, 4.62, 26.7], [2.31, 4.62, 26.71], [-0.01, 9.17, 28.33], [-2.27, 2.3, 28.29], [-0.01, 4.68, 28.33], [2.25, 2.3, 28.29], [-0.01, 2.32, 29.7], [-0.01, 4.59, 48.26], [-2.32, 6.9, 48.39], [-2.32, 6.9, 45.03], [-0.01, 4.59, 44.99], [-0.01, 4.58, 41.66], [-2.33, 6.9, 41.66], [-2.33, 6.9, 38.3], [-0.01, 4.58, 38.3], [-0.01, 4.55, 34.99], [-2.29, 6.9, 34.94], [-2.16, 6.91, 31.62], [-0.01, 4.42, 31.59], [-0.01, 9.21, 48.26], [2.3, 6.9, 48.39], [2.3, 6.9, 45.03], [-0.01, 9.22, 44.99], [-0.01, 9.21, 41.66], [2.3, 6.9, 41.66], [2.3, 6.9, 38.3], [-0.01, 9.21, 38.3], [4.61, 4.62, 34.98], [2.27, 6.9, 34.94], [2.14, 6.91, 31.63], [-0.01, 0.14, 31.59]], "relaxed_positions_A": [[-2.31, 4.62, 7.61], [4.59, 4.63, 8.75], [2.31, 6.94, 8.67], [0.04, 4.63, 8.75], [2.31, 2.32, 8.67], [0.0, 6.94, 10.34], [0.0, 2.32, 10.34], [-2.31, 6.94, 11.97], [0.01, 4.62, 11.99], [2.31, 6.94, 11.97], [4.62, 4.63, 11.99], [-2.31, 4.63, 13.6], [2.31, 4.63, 13.6], [0.0, 0.0, 15.24], [2.31, 6.94, 15.24], [0.0, 4.63, 15.24], [2.31, 2.31, 15.24], [0.0, 6.94, 16.87], [0.0, 2.31, 16.87], [2.31, 2.31, 18.51], [0.0, 4.63, 18.51], [-2.31, 2.31, 18.51], [0.0, 0.0, 18.51], [-2.31, 4.63, 20.14], [2.31, 4.63, 20.14], [-4.63, 4.63, 21.78], [-2.31, 2.31, 21.78], [0.0, 4.63, 21.78], [2.31, 2.31, 21.78], [0.0, 6.94, 23.41], [0.0, 2.31, 23.41], [2.3, 2.31, 25.04], [-0.0, 4.63, 25.06], [2.32, 6.93, 25.04], [-0.0, 9.24, 25.06], [-2.32, 4.62, 26.67], [2.31, 4.62, 26.67], [-0.0, 9.18, 28.33], [-2.28, 2.3, 28.29], [-0.0, 4.68, 28.32], [2.27, 2.3, 28.29], [-0.01, 2.31, 29.66], [-0.01, 4.6, 48.27], [-2.32, 6.91, 48.4], [-2.32, 6.91, 45.04], [-0.01, 4.6, 44.99], [-0.01, 4.59, 41.67], [-2.32, 6.91, 41.67], [-2.32, 6.91, 38.31], [-0.01, 4.59, 38.31], [-0.01, 4.56, 34.96], [-2.29, 6.91, 34.97], [-2.16, 6.92, 31.63], [-0.01, 4.43, 31.6], [-0.01, 9.22, 48.27], [2.31, 6.91, 48.4], [2.31, 6.91, 45.04], [-0.01, 9.22, 44.99], [-0.01, 9.22, 41.67], [2.3, 6.91, 41.67], [2.3, 6.91, 38.31], [-0.01, 9.22, 38.31], [4.62, 4.63, 34.96], [2.26, 6.91, 34.97], [2.15, 6.92, 31.63], [-0.01, 0.15, 31.6]], "largest_force_eV_per_A": 0.04}, "notes_on_the_results": {"warnings": ["Alone, the slab of ThNiSn has states deep in its gap, as a face that isn't fully reconstructed does. Its bare levels, the dipole and the work may therefore be far from a real surface's, and so may the line-up where the crystals hardly bond.", "The joined cell has next to no gap in r²SCAN, so the offsets depend on how the states there are filled."]}, "run_times": ["structure search with the learned potential PET-MAD and D3 (66 atoms): 115 s on 16 vCPUs (AMD EPYC).", "r²SCAN+rVV10 potentials and edges of a bulk crystal in our DFT code, 2 runs (2 to 3 atoms): 6 to 7 s each on 16 vCPUs (AMD EPYC).", "HSE06 band edges of a bulk crystal in our DFT code, 2 runs (2 to 3 atoms): 7 to 14 s each on 16 vCPUs (AMD EPYC).", "r²SCAN+rVV10 relaxation of a slab in our DFT code, 3 runs (24 to 66 atoms): 33 to 280 s each on 16 vCPUs (AMD EPYC, Intel Xeon).", "r²SCAN+rVV10 single point of a slab in our DFT code, 3 runs (24 to 66 atoms): 22 to 160 s each on 16 vCPUs (Intel Xeon)."]}